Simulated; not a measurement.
{"formula": "Ba2ZrTe2S2", "space_group": "I4/mmm", "property": "lattice thermal conductivity", "of": {"temperature_K": 300}, "method": {"name": "the phonons' Boltzmann equation with three-phonon, four-phonon and isotope scattering, and wave-like tunnelling between branches, on forces from r²SCAN+rVV10", "program": "The DFT code, phono3py 4.13 and FourPhonon 1.3, with our own scripts for the force constants", "known_error": "In our test of r²SCAN near 300 K on 44 crystals that are bonded in three dimensions, it lay typically 13% above single crystals' measured values and 50% above polycrystals', and one in ten was off by a factor of 2."}, "notes": ["The crystal is taken as perfectly ordered, and any mixing of its elements on one kind of site, as in a solid solution, would usually lower the conductivity, and greatly if their masses differ widely.", "The conductivity is a mean over directions, for the perfect lattice as it is at 0 K, whether or not that survives to this temperature.", "The force constants were fitted to the forces in 98 randomly displaced supercells, without the long-range forces of Born charges, for which the crystal's gap in r²SCAN+rVV10 is too narrow.", "The strongest bonds set the cubic forces' share, which says little of a loosely held atom.", "The carriers' medians are weighted by the heat that each mode carries, and that of the free path needn't be the product of the other two. These medians follow whichever modes still carry the heat, so more scattering can raise them.", "The carriers' speed along a direction is only its part that way, and the figures that name no direction are of the mean.", "Branches are counted from the lowest at each wavevector.", "The phonons' mesh has 1,690 wavevectors, and a listed mode's share of the heat is that of all its equivalent wavevectors together. The modes nearest Γ also stand for the longer waves that the mesh misses, so their shares, and those of the lowest frequencies, depend on the mesh.", "Tunnelling between branches is in the conductivity, and is left out of the shares of the heat and of the medians.", "Wavevectors q are in the reciprocal axes of the conventional cell.", "The values leave out spin–orbit coupling.", "The remaining notes are on the crystal's structure and ground state.", "With spin–orbit coupling a gap in r²SCAN+rVV10 is usually too narrow, so it needn't be nearer the real one than the gap without."], "caution": "The crystal's structure or ground state is in some doubt; see the notes after the results.", "structure": {"cell": {"a": 5.026, "c": 17.404}, "sites": [["Ba", "4e", 0, 0, 0.3692], ["Zr", "2a", 0, 0, 0], ["Te", "4e", 0, 0, 0.1684], ["S", "4c", 0, 0.5, 0]], "relaxed_in": "r²SCAN+rVV10", "starting_structure": "a guess, made by putting other elements into another crystal's structure, and relaxing or resizing it with learned potentials"}, "values": {"conductivity_W_per_m_K": 3.0, "conductivity_by_axis_W_per_m_K": {"a": 3.7, "b": 3.7, "c": 1.5}, "isotopically_pure_conductivity_W_per_m_K": 3.0, "conductivity_in_100_nm_grains_W_per_m_K": 2.4, "conductivity_by_axis_within_one_100_nm_grain_W_per_m_K": {"a": 3.1, "b": 3.1, "c": 0.9}, "frequency_below_which_heat_is_carried_in_100_nm_grains_cm-1": {"50%": 65, "90%": 190}, "percent_of_heat_by_the_lowest_three_branches_in_100_nm_grains": 43, "lattice_thermal_diffusivity_mm2_per_s": 2.4, "isochoric_heat_capacity_MJ_per_m3_K": 1.26, "heat_carriers": {"median_free_path_nm": 11, "median_speed_km_per_s": 2.1, "median_lifetime_ps": 7.4, "percent_of_heat_capacity_that_carries_half_the_heat": 4.7}, "heat_carriers_along_the_best_direction": {"median_speed_km_per_s": 1.9, "median_lifetime_ps": 5.9, "percent_of_heat_capacity_that_carries_half_the_heat": 2.6}, "heat_carriers_along_the_worst_direction": {"median_speed_km_per_s": 1.7, "median_lifetime_ps": 16, "percent_of_heat_capacity_that_carries_half_the_heat": 0.21}, "frequency_below_which_heat_is_carried_cm-1": {"50%": 55, "90%": 182}, "percent_of_heat_by_frequency_cm-1": {"0 to 25": 21, "25 to 50": 25, "50 to 75": 17, "75 to 100": 7, "100 to 125": 4, "125 to 150": 6, "150 to 175": 8, "175 to 200": 5, "200 to 225": 3, "over 225": 3}, "percent_of_heat_by_branch": {"1": 20, "2": 20, "3": 14, "4": 5, "5": 3, "6": 2, "7 to 21": 36}, "modes_that_carry_the_most_heat": [{"branch": 2, "at": "q = (0, 0, 1/5)", "equivalent_wavevectors": 2, "frequency_cm-1": 7, "speed_km_per_s": 1.7, "lifetime_ps": 690, "percent_of_heat": 2.3}, {"branch": 1, "at": "q = (0, 0, 1/5)", "equivalent_wavevectors": 2, "frequency_cm-1": 7, "speed_km_per_s": 1.7, "lifetime_ps": 690, "percent_of_heat": 2.3}, {"branch": 1, "at": "q = (1/13, 0, 0)", "equivalent_wavevectors": 4, "frequency_cm-1": 9, "speed_km_per_s": 1.8, "lifetime_ps": 200, "percent_of_heat": 2.2}, {"branch": 3, "at": "q = (1/13, 0, 1/5)", "equivalent_wavevectors": 8, "frequency_cm-1": 25, "speed_km_per_s": 3.6, "lifetime_ps": 30, "percent_of_heat": 2.1}, {"branch": 3, "at": "q = (1/13, 0, 0)", "equivalent_wavevectors": 4, "frequency_cm-1": 23, "speed_km_per_s": 3.9, "lifetime_ps": 26, "percent_of_heat": 1.3}, {"branch": 3, "at": "q = (1/13, 1/13, 1/5)", "equivalent_wavevectors": 8, "frequency_cm-1": 33, "speed_km_per_s": 3.6, "lifetime_ps": 18, "percent_of_heat": 1.1}, {"branch": 1, "at": "q = (1/13, 0, 1/5)", "equivalent_wavevectors": 8, "frequency_cm-1": 15, "speed_km_per_s": 2.4, "lifetime_ps": 33, "percent_of_heat": 1.0}, {"branch": 2, "at": "q = (1/13, 0, 1/5)", "equivalent_wavevectors": 8, "frequency_cm-1": 16, "speed_km_per_s": 2.7, "lifetime_ps": 23, "percent_of_heat": 0.9}], "heat_capacity_weighted_anharmonic_linewidth_percent_of_frequency": 2.9, "cubic_forces_at_classical_thermal_displacements_percent_of_harmonic": 18, "four_phonon_percent_of_heat_carrying_phonons_scattering": 13, "tunnelling_percent_of_conductivity": 8}, "ground_state": {"method": "r²SCAN+rVV10", "program": "dft", "energy_above_hull_meV_per_atom": 0, "magnetic_order": "none"}, "notes_on_the_results": {"notes": ["The conductivity would be 16% higher without four-phonon scattering, and unchanged in the relaxation-time approximation.", "Our own correction for the longest sound waves, which phono3py's mesh samples poorly, gives 6% of the conductivity.", "The grains' walls are taken to scatter every phonon. The conductivity in grains includes 0.23 W/(m K) of tunnelling, which was calculated again with the walls' scattering added to the modes' widths. The values by axis within one grain include tunnelling.", "Tunnelling isn't calculated again for the mean values without four-phonon scattering and with one isotope of each element, but is held at 0.23 W/(m K).", "By the fitted force constants, the lowest optical mode at Γ is 52 cm⁻¹, moving the atoms mostly perpendicular to c, with 58% of its kinetic energy on Ba and 42% on Te; and the lowest mode of the waves that double the cell, at the zone-boundary point q = (0, 0, 1), is 22 cm⁻¹, moving the atoms mostly perpendicular to c, with 42% of its kinetic energy on Ba, 31% on Te, 17% on Zr and 11% on S. Under 40 cm⁻¹ the fit can be off by tens of cm⁻¹, and can hide a weak instability. A mode can be low because its atoms are heavy, so these shares needn't show which atom is held most loosely.", "A separate calculation of its harmonic spectrum, by frozen waves, found no imaginary mode at its own wavevectors.", "The remaining notes are on the crystal's structure and ground state.", "In r²SCAN+rVV10, a gap as narrow as this crystal's is often half the real one, or less."]}, "run_times": {"this_property": ["Drawing of randomly displaced supercells: 1 s on 4 vCPUs (AMD EPYC).", "r²SCAN+rVV10 single point, 102 runs: from 11 s (21 atoms, 36 k-points) to 78 s (35 atoms, 30 k-points) on 16 vCPUs, summing to 34 min.", "phono3py and FourPhonon, phonon Boltzmann transport with three-phonon scattering and randomly sampled four-phonon processes, after a fit of force constants to given forces (7 atoms, 1,690 three-phonon q-points): 3.8 min on 16 vCPUs (Intel Xeon).", "Together these used 10 vCPU-hours."]}}